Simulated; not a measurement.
{"series": "On oxides, a metal atom takes 3 Cl and then 2 py", "what_changes": "the surface", "about": "These values are gathered from the members' own records, and the series may have further members that aren't given here. A pair of members is compared in the methods that have both. The methods disagree on it if two put it in opposite orders, each by more than any stated margin, and it's otherwise too close to tell if one is within that margin. Signs are counted likewise. A percentage is null where the mean size is within the margin. Agreement between methods doesn't show that they're right.", "quantities": [{"quantity": "the energy to take up the last ligand, in eV", "methods_and_checks": ["A model of a step in thermal atomic layer etching. Materials and reagents are varied systematically, so this pair needn't be a known or workable etch. Each value is the energy of its equation's right side less the left, so a large positive one is a very unfavourable step. What isn't in square brackets is a gas. Each gas is the one written molecule, though some would condense or form dimers, as those of Al and Ga do strongly. Plane-wave PAW DFT, with no zero-point terms. Learned potentials proposed the structures, r²SCAN+rVV10 converged them, and any other method is a single point on those. RPBE has no dispersion term, so can put a state that dispersion binds, as it does a large adsorbed molecule, far too high. This sort of step hasn't been checked against measurements on surfaces. With two or more ligands on the atom, one search alone can miss a far lower form. "], "members": [{"member": "bare amorphous Al₂O₃", "note": "[Al with 3 Cl and 1 py, 3 H] + pyridine → [Al with 3 Cl and 2 py, 3 H]. With 3 Cl and 1 py, 1 proton lies under the surface, and no way there was calculated. So that state's energy isn't that of binding on top. With 3 Cl and 1 py, 1 of the surface's own O has changed site. That state's energy includes this, on which the methods can differ much. With 3 Cl and 1 py, the Al atom has moved 3.2 Å from its site, and is already partly removed. With 3 Cl and 2 py, 1 proton lies under the surface, and no way there was calculated. So that state's energy isn't that of binding on top. With 3 Cl and 2 py, 1 of the surface's own O has changed site. That state's energy includes this, on which the methods can differ much. With 3 Cl and 2 py, the Al atom has moved 3.9 Å from its site, and is already partly removed. py is pyridine. By a learned potential, the surface with 3 Cl and 1 py on its Al atom and 3 H on its O atoms is metastable by about 0.4 eV. Its own record lists a doubt.", "r²SCAN+rVV10": -0.59, "HSE06-D3(BJ)": -0.63, "rev-vdW-DF2": -0.52, "RPBE": 0.57, "ωB97M-V": -0.66}, {"member": "bare bixbyite In₂O₃(111)", "note": "[In with 3 Cl and 1 py, 3 H] + pyridine → [In with 3 Cl and 2 py, 3 H]. With 3 Cl and 1 py, 1 Cl lies under the surface, and no way there was calculated. So that state's energy isn't that of binding on top. With 3 Cl and 1 py, 2 of the surface's own O have changed site. That state's energy includes this, on which the methods can differ much. With 3 Cl and 2 py, the In atom has moved 4.9 Å from its site, and is already partly removed. py is pyridine. By a learned potential, the surface with 3 Cl and 2 py on its In atom and 3 H on its O atoms is metastable by about 0.8 eV. Its own record lists a doubt.", "r²SCAN+rVV10": -0.47, "HSE06-D3(BJ)": -0.64, "rev-vdW-DF2": -0.56, "RPBE": -0.07, "ωB97M-V": -0.35}, {"member": "bare bixbyite Y₂O₃(111)", "note": "[Y with 3 Cl and 1 py, 3 H] + pyridine → [Y with 3 Cl and 2 py, 3 H]. With 3 Cl and 1 py, 1 Cl lies under the surface, and no way there was calculated. So that state's energy isn't that of binding on top. With 3 Cl and 1 py, 2 of the surface's own O have changed site. That state's energy includes this, on which the methods can differ much. With 3 Cl and 2 py, 1 Cl lies under the surface, and no way there was calculated. So that state's energy isn't that of binding on top. With 3 Cl and 2 py, 2 of the surface's own O have changed site. That state's energy includes this, on which the methods can differ much. py is pyridine. By a learned potential, the surface with 3 Cl and 2 py on its Y atom and 3 H on its O atoms is metastable by about 1.4 eV.", "r²SCAN+rVV10": -0.61, "HSE06-D3(BJ)": -0.65, "rev-vdW-DF2": -0.49, "RPBE": 0.37, "ωB97M-V": -0.68}, {"member": "bare hexagonal La₂O₃(0001)", "note": "[La with 3 Cl and 1 py, 3 H] + pyridine → [La with 3 Cl and 2 py, 3 H]. With 3 Cl and 1 py, a ligand is mainly bonded to a neighbouring La atom. py is pyridine. By a learned potential, the surface with 3 Cl and 1 py on its La atom and 3 H on its O atoms is metastable by about 0.5 eV.", "r²SCAN+rVV10": -0.73, "HSE06-D3(BJ)": -0.76, "rev-vdW-DF2": -0.56, "RPBE": 0.51, "ωB97M-V": -0.8}, {"member": "bare α-Al₂O₃(0001)", "note": "[Al with 3 Cl and 1 py, 3 H] + pyridine → [Al with 3 Cl and 2 py, 3 H]. With 3 Cl and 1 py, the Al atom has moved 4.6 Å from its site, and is already partly removed. With 3 Cl and 1 py, a ligand is mainly bonded to a neighbouring Al atom. In r²SCAN+rVV10 the first py's uptake costs 1.12 eV. So the state with one may be a forced one, or have a lower form, which makes the second's uptake look stronger. With 3 Cl and 2 py, the Al atom has moved 7.0 Å from its site, and is already partly removed. py is pyridine. By a learned potential, the surface with 3 Cl and 1 py on its Al atom and 3 H on its O atoms is metastable by about 3.0 eV. Its own record lists a doubt.", "r²SCAN+rVV10": -0.88, "HSE06-D3(BJ)": -1.03, "rev-vdW-DF2": -0.73, "RPBE": 0.23, "ωB97M-V": -0.91}, {"member": "bare β-Ga₂O₃(010)", "note": "[Ga with 3 Cl and 1 py, 3 H] + pyridine → [Ga with 3 Cl and 2 py, 3 H]. With 3 Cl and 1 py, 2 of the surface's own O have changed site. That state's energy includes this, on which the methods can differ much. With 3 Cl and 1 py, the Ga atom has moved 4.3 Å from its site, and is already partly removed. With 3 Cl and 1 py, a ligand is mainly bonded to a neighbouring Ga atom. With 3 Cl and 2 py, 1 of the surface's own O has changed site. That state's energy includes this, on which the methods can differ much. With 3 Cl and 2 py, the Ga atom has moved 3.2 Å from its site, and is already partly removed. py is pyridine. By a learned potential, the surface with 3 Cl and 2 py on its Ga atom and 3 H on its O atoms is metastable by about 1.1 eV. The whole face can rebuild to a lower form. Its own record lists a doubt.", "r²SCAN+rVV10": -0.57, "HSE06-D3(BJ)": -0.59, "rev-vdW-DF2": -0.45, "RPBE": 1.08, "ωB97M-V": -0.61}], "agreement": {"margin": 0.03, "all methods but RPBE": {"on_each_member's_sign": {"agree": 6, "disagree": 0}, "on_each_pair's_order": {"agree": 9, "disagree": 3, "too_close_to_tell": 3}}, "all methods": {"on_each_member's_sign": {"agree": 1, "disagree": 5}, "on_each_pair's_order": {"agree": 7, "disagree": 6, "too_close_to_tell": 2}}, "HSE06-D3(BJ) against r²SCAN+rVV10": {"on_each_member's_sign": {"agree": 6, "disagree": 0}, "on_each_pair's_order": {"agree": 10, "disagree": 1, "too_close_to_tell": 4}, "mean_difference": -0.075, "mean_absolute_difference_as_percent_of_the_mean_size": 11.7, "mean_absolute_difference_in_changes_between_members_as_percent_of_their_mean_size": 43.5}, "rev-vdW-DF2 against r²SCAN+rVV10": {"on_each_member's_sign": {"agree": 6, "disagree": 0}, "on_each_pair's_order": {"agree": 9, "disagree": 3, "too_close_to_tell": 3}, "mean_difference": 0.09, "mean_absolute_difference_as_percent_of_the_mean_size": 18.7, "mean_absolute_difference_in_changes_between_members_as_percent_of_their_mean_size": 60.4}, "ωB97M-V against r²SCAN+rVV10": {"on_each_member's_sign": {"agree": 6, "disagree": 0}, "on_each_pair's_order": {"agree": 13, "disagree": 0, "too_close_to_tell": 2}, "mean_difference": -0.0267, "mean_absolute_difference_as_percent_of_the_mean_size": 10.4, "mean_absolute_difference_in_changes_between_members_as_percent_of_their_mean_size": 43.1}, "RPBE against r²SCAN+rVV10": {"on_each_member's_sign": {"agree": 1, "disagree": 5}, "on_each_pair's_order": {"agree": 7, "disagree": 6, "too_close_to_tell": 2}, "mean_difference": 1.09, "mean_absolute_difference_as_percent_of_the_mean_size": 169.9, "mean_absolute_difference_in_changes_between_members_as_percent_of_their_mean_size": 277.6}}}, {"quantity": "the energy for the atom to leave with its ligands, in eV", "methods_and_checks": ["A model of a step in thermal atomic layer etching. Materials and reagents are varied systematically, so this pair needn't be a known or workable etch. Each value is the energy of its equation's right side less the left, so a large positive one is a very unfavourable step. What isn't in square brackets is a gas. Each gas is the one written molecule, though some would condense or form dimers, as those of Al and Ga do strongly. Plane-wave PAW DFT, with no zero-point terms. Learned potentials proposed the structures, r²SCAN+rVV10 converged them, and any other method is a single point on those. RPBE has no dispersion term, so can put a state that dispersion binds, as it does a large adsorbed molecule, far too high. This sort of step hasn't been checked against measurements on surfaces. With two or more ligands on the atom, one search alone can miss a far lower form. "], "members": [{"member": "bare amorphous Al₂O₃", "note": "[Al with 3 Cl and 2 py, 3 H] → [vacancy, 3 H] + AlCl₃(py)₂. With 3 Cl and 2 py, 1 proton lies under the surface, and no way there was calculated. So that state's energy isn't that of binding on top. With 3 Cl and 2 py, 1 of the surface's own O has changed site. That state's energy includes this, on which the methods can differ much. With 3 Cl and 2 py, the Al atom has moved 3.9 Å from its site, and is already partly removed. Around the vacancy, 1 of the surface's own O has changed site. That state's energy includes this, on which the methods can differ much. By a learned potential, the surface with 3 Cl and 2 py on its Al atom and 3 H on its O atoms is metastable by about 0.3 eV. Its own record lists a doubt.", "r²SCAN+rVV10": 2.44, "HSE06-D3(BJ)": 2.6, "rev-vdW-DF2": 2.28, "RPBE": 0.27, "ωB97M-V": 2.67}, {"member": "bare bixbyite In₂O₃(111)", "note": "[In with 3 Cl and 2 py, 3 H] → [vacancy, 3 H] + InCl₃(py)₂. With 3 Cl and 2 py, the In atom has moved 4.9 Å from its site, and is already partly removed. By a learned potential, the surface with 3 Cl and 2 py on its In atom and 3 H on its O atoms is metastable by about 0.8 eV. Its own record lists a doubt.", "r²SCAN+rVV10": 3.12, "HSE06-D3(BJ)": 3.26, "rev-vdW-DF2": 2.57, "RPBE": 0.39, "ωB97M-V": 3.19}, {"member": "bare bixbyite Y₂O₃(111)", "note": "[Y with 3 Cl and 2 py, 3 H] → [vacancy, 3 H] + YCl₃(py)₂. With 3 Cl and 2 py, 1 Cl lies under the surface, and no way there was calculated. So that state's energy isn't that of binding on top. With 3 Cl and 2 py, 2 of the surface's own O have changed site. That state's energy includes this, on which the methods can differ much. By a learned potential, the surface with 3 Cl and 2 py on its Y atom and 3 H on its O atoms is metastable by about 1.4 eV.", "r²SCAN+rVV10": 5.98, "HSE06-D3(BJ)": 6.17, "rev-vdW-DF2": 5.29, "RPBE": 2.65, "ωB97M-V": 6.43}, {"member": "bare hexagonal La₂O₃(0001)", "note": "[La with 3 Cl and 2 py, 3 H] → [vacancy, 3 H] + LaCl₃(py)₂. By a learned potential, the surface with 3 Cl and 2 py on its La atom and 3 H on its O atoms is metastable by about 0.4 eV.", "r²SCAN+rVV10": 4.36, "HSE06-D3(BJ)": 4.78, "rev-vdW-DF2": 3.59, "RPBE": 0.35, "ωB97M-V": 4.46}, {"member": "bare α-Al₂O₃(0001)", "note": "[Al with 3 Cl and 2 py, 3 H] → [vacancy, 3 H] + AlCl₃(py)₂. With 3 Cl and 2 py, the Al atom has moved 7.0 Å from its site, and is already partly removed. By a learned potential, the surface with 3 Cl and 2 py on its Al atom and 3 H on its O atoms is metastable by about 1.6 eV. Its own record lists a doubt.", "r²SCAN+rVV10": 2.86, "HSE06-D3(BJ)": 3.31, "rev-vdW-DF2": 2.53, "RPBE": 0.63, "ωB97M-V": 2.92}, {"member": "bare β-Ga₂O₃(010)", "note": "[Ga with 3 Cl and 2 py, 3 H] → [vacancy, 3 H] + GaCl₃(py)₂. With 3 Cl and 2 py, 1 of the surface's own O has changed site. That state's energy includes this, on which the methods can differ much. With 3 Cl and 2 py, the Ga atom has moved 3.2 Å from its site, and is already partly removed. Around the vacancy, 1 of the surface's own O has changed site. That state's energy includes this, on which the methods can differ much. By a learned potential, the surface with 3 Cl and 2 py on its Ga atom and 3 H on its O atoms is metastable by about 1.1 eV. The whole face can rebuild to a lower form. Its own record lists a doubt.", "r²SCAN+rVV10": 3.12, "HSE06-D3(BJ)": 3.18, "rev-vdW-DF2": 2.5, "RPBE": -0.29, "ωB97M-V": 3.15}], "agreement": {"margin": 0.03, "all methods but RPBE": {"on_each_member's_sign": {"agree": 6, "disagree": 0}, "on_each_pair's_order": {"agree": 12, "disagree": 2, "too_close_to_tell": 1}}, "all methods": {"on_each_member's_sign": {"agree": 5, "disagree": 1}, "on_each_pair's_order": {"agree": 9, "disagree": 5, "too_close_to_tell": 1}}, "HSE06-D3(BJ) against r²SCAN+rVV10": {"on_each_member's_sign": {"agree": 6, "disagree": 0}, "on_each_pair's_order": {"agree": 12, "disagree": 2, "too_close_to_tell": 1}, "mean_difference": 0.237, "mean_absolute_difference_as_percent_of_the_mean_size": 6.5, "mean_absolute_difference_in_changes_between_members_as_percent_of_their_mean_size": 12.7}, "rev-vdW-DF2 against r²SCAN+rVV10": {"on_each_member's_sign": {"agree": 6, "disagree": 0}, "on_each_pair's_order": {"agree": 13, "disagree": 0, "too_close_to_tell": 2}, "mean_difference": -0.52, "mean_absolute_difference_as_percent_of_the_mean_size": 14.3, "mean_absolute_difference_in_changes_between_members_as_percent_of_their_mean_size": 18.9}, "ωB97M-V against r²SCAN+rVV10": {"on_each_member's_sign": {"agree": 6, "disagree": 0}, "on_each_pair's_order": {"agree": 14, "disagree": 0, "too_close_to_tell": 1}, "mean_difference": 0.157, "mean_absolute_difference_as_percent_of_the_mean_size": 4.3, "mean_absolute_difference_in_changes_between_members_as_percent_of_their_mean_size": 11.9}, "RPBE against r²SCAN+rVV10": {"on_each_member's_sign": {"agree": 5, "disagree": 1}, "on_each_pair's_order": {"agree": 9, "disagree": 5, "too_close_to_tell": 1}, "mean_difference": -2.98, "mean_absolute_difference_as_percent_of_the_mean_size": 81.7, "mean_absolute_difference_in_changes_between_members_as_percent_of_their_mean_size": 60.1}}}, {"quantity": "the energy of the whole removal from this site, in eV", "methods_and_checks": ["A model of a step in thermal atomic layer etching. Materials and reagents are varied systematically, so this pair needn't be a known or workable etch. Each value is the energy of its equation's right side less the left, so a large positive one is a very unfavourable step. What isn't in square brackets is a gas. Each gas is the one written molecule, though some would condense or form dimers, as those of Al and Ga do strongly. Plane-wave PAW DFT, with no zero-point terms. Learned potentials proposed the structures, r²SCAN+rVV10 converged them, and any other method is a single point on those. RPBE has no dispersion term, so can put a state that dispersion binds, as it does a large adsorbed molecule, far too high. This sort of step hasn't been checked against measurements on surfaces. With two or more ligands on the atom, one search alone can miss a far lower form. "], "members": [{"member": "bare amorphous Al₂O₃", "note": "[surface] + 3 HCl + 2 pyridine → [vacancy, 3 H] + AlCl₃(py)₂. Around the vacancy, 1 of the surface's own O has changed site. That state's energy includes this, on which the methods can differ much. Its own record lists a doubt.", "r²SCAN+rVV10": -4.66, "HSE06-D3(BJ)": -4.53, "rev-vdW-DF2": -4.25, "RPBE": -3.32, "ωB97M-V": -4.48}, {"member": "bare bixbyite In₂O₃(111)", "note": "[surface] + 3 HCl + 2 pyridine → [vacancy, 3 H] + InCl₃(py)₂. Its own record lists a doubt.", "r²SCAN+rVV10": -3.7, "HSE06-D3(BJ)": -3.72, "rev-vdW-DF2": -3.39, "RPBE": -2.88, "ωB97M-V": -3.67}, {"member": "bare bixbyite Y₂O₃(111)", "note": "[surface] + 3 HCl + 2 pyridine → [vacancy, 3 H] + YCl₃(py)₂.", "r²SCAN+rVV10": -3.08, "HSE06-D3(BJ)": -3.03, "rev-vdW-DF2": -2.8, "RPBE": -2.68, "ωB97M-V": -2.98}, {"member": "bare hexagonal La₂O₃(0001)", "note": "[surface] + 3 HCl + 2 pyridine → [vacancy, 3 H] + LaCl₃(py)₂.", "r²SCAN+rVV10": -3.47, "HSE06-D3(BJ)": -3.48, "rev-vdW-DF2": -3.22, "RPBE": -3.41, "ωB97M-V": -3.47}, {"member": "bare α-Al₂O₃(0001)", "note": "[surface] + 3 HCl + 2 pyridine → [vacancy, 3 H] + AlCl₃(py)₂. Its own record lists a doubt.", "r²SCAN+rVV10": -3.94, "HSE06-D3(BJ)": -3.72, "rev-vdW-DF2": -3.55, "RPBE": -2.76, "ωB97M-V": -3.76}, {"member": "bare β-Ga₂O₃(010)", "note": "[surface] + 3 HCl + 2 pyridine → [vacancy, 3 H] + GaCl₃(py)₂. Around the vacancy, 1 of the surface's own O has changed site. That state's energy includes this, on which the methods can differ much. The whole face can rebuild to a lower form. Its own record lists a doubt.", "r²SCAN+rVV10": -6.09, "HSE06-D3(BJ)": -6.05, "rev-vdW-DF2": -5.64, "RPBE": -5.03, "ωB97M-V": -5.99}], "agreement": {"margin": 0.03, "all methods but RPBE": {"on_each_member's_sign": {"agree": 6, "disagree": 0}, "on_each_pair's_order": {"agree": 14, "disagree": 0, "too_close_to_tell": 1}}, "all methods": {"on_each_member's_sign": {"agree": 6, "disagree": 0}, "on_each_pair's_order": {"agree": 11, "disagree": 4}}, "HSE06-D3(BJ) against r²SCAN+rVV10": {"on_each_member's_sign": {"agree": 6, "disagree": 0}, "on_each_pair's_order": {"agree": 14, "disagree": 0, "too_close_to_tell": 1}, "mean_difference": 0.0683, "mean_absolute_difference_as_percent_of_the_mean_size": 1.9, "mean_absolute_difference_in_changes_between_members_as_percent_of_their_mean_size": 8.6}, "rev-vdW-DF2 against r²SCAN+rVV10": {"on_each_member's_sign": {"agree": 6, "disagree": 0}, "on_each_pair's_order": {"agree": 15, "disagree": 0}, "mean_difference": 0.348, "mean_absolute_difference_as_percent_of_the_mean_size": 8.4, "mean_absolute_difference_in_changes_between_members_as_percent_of_their_mean_size": 7.8}, "ωB97M-V against r²SCAN+rVV10": {"on_each_member's_sign": {"agree": 6, "disagree": 0}, "on_each_pair's_order": {"agree": 15, "disagree": 0}, "mean_difference": 0.0983, "mean_absolute_difference_as_percent_of_the_mean_size": 2.4, "mean_absolute_difference_in_changes_between_members_as_percent_of_their_mean_size": 7.2}, "RPBE against r²SCAN+rVV10": {"on_each_member's_sign": {"agree": 6, "disagree": 0}, "on_each_pair's_order": {"agree": 11, "disagree": 4}, "mean_difference": 0.81, "mean_absolute_difference_as_percent_of_the_mean_size": 19.5, "mean_absolute_difference_in_changes_between_members_as_percent_of_their_mean_size": 47.6}}}, {"quantity": "the energy of the whole removal from the bulk crystal, in eV", "methods_and_checks": ["A model of a step in thermal atomic layer etching. Materials and reagents are varied systematically, so this pair needn't be a known or workable etch. Each value is the energy of its equation's right side less the left, so a large positive one is a very unfavourable step. What isn't in square brackets is a gas. Each gas is the one written molecule, though some would condense or form dimers, as those of Al and Ga do strongly. Plane-wave PAW DFT, with no zero-point terms. Learned potentials proposed the structures, r²SCAN+rVV10 converged them, and any other method is a single point on those. RPBE has no dispersion term, so can put a state that dispersion binds, as it does a large adsorbed molecule, far too high. This sort of step hasn't been checked against measurements on surfaces. With two or more ligands on the atom, one search alone can miss a far lower form. "], "members": [{"member": "bare bixbyite In₂O₃(111)", "note": "[In's share of the crystal] + 3 HCl + 2 pyridine → InCl₃(py)₂ + 1.5 H₂O. It doesn't depend on the face. Its own record lists a doubt.", "r²SCAN+rVV10": -2.47, "HSE06-D3(BJ)": -2.58, "rev-vdW-DF2": -2.46, "RPBE": -2.57, "ωB97M-V": -2.49}, {"member": "bare bixbyite Y₂O₃(111)", "note": "[Y's share of the crystal] + 3 HCl + 2 pyridine → YCl₃(py)₂ + 1.5 H₂O. It doesn't depend on the face.", "r²SCAN+rVV10": -1.66, "HSE06-D3(BJ)": -1.63, "rev-vdW-DF2": -1.55, "RPBE": -1.8, "ωB97M-V": -1.6}, {"member": "bare hexagonal La₂O₃(0001)", "note": "[La's share of the crystal] + 3 HCl + 2 pyridine → LaCl₃(py)₂ + 1.5 H₂O. It doesn't depend on the face.", "r²SCAN+rVV10": -1.95, "HSE06-D3(BJ)": -1.91, "rev-vdW-DF2": -1.83, "RPBE": -2.31, "ωB97M-V": -1.9}, {"member": "bare α-Al₂O₃(0001)", "note": "[Al's share of the crystal] + 3 HCl + 2 pyridine → AlCl₃(py)₂ + 1.5 H₂O. It doesn't depend on the face. Its own record lists a doubt.", "r²SCAN+rVV10": -1.02, "HSE06-D3(BJ)": -0.95, "rev-vdW-DF2": -0.99, "RPBE": -1.06, "ωB97M-V": -0.92}, {"member": "bare β-Ga₂O₃(010)", "note": "[Ga's share of the crystal] + 3 HCl + 2 pyridine → GaCl₃(py)₂ + 1.5 H₂O. It doesn't depend on the face. Its own record lists a doubt.", "r²SCAN+rVV10": -2.11, "HSE06-D3(BJ)": -2.17, "rev-vdW-DF2": -2.11, "RPBE": -2.11, "ωB97M-V": -2.06}], "agreement": {"margin": 0.03, "all methods but RPBE": {"on_each_member's_sign": {"agree": 5, "disagree": 0}, "on_each_pair's_order": {"agree": 10, "disagree": 0}}, "all methods": {"on_each_member's_sign": {"agree": 5, "disagree": 0}, "on_each_pair's_order": {"agree": 9, "disagree": 1}}, "HSE06-D3(BJ) against r²SCAN+rVV10": {"on_each_member's_sign": {"agree": 5, "disagree": 0}, "on_each_pair's_order": {"agree": 10, "disagree": 0}, "mean_difference": -0.006, "mean_absolute_difference_as_percent_of_the_mean_size": 3.4, "mean_absolute_difference_in_changes_between_members_as_percent_of_their_mean_size": 13.7}, "rev-vdW-DF2 against r²SCAN+rVV10": {"on_each_member's_sign": {"agree": 5, "disagree": 0}, "on_each_pair's_order": {"agree": 10, "disagree": 0}, "mean_difference": 0.054, "mean_absolute_difference_as_percent_of_the_mean_size": 2.9, "mean_absolute_difference_in_changes_between_members_as_percent_of_their_mean_size": 10.1}, "ωB97M-V against r²SCAN+rVV10": {"on_each_member's_sign": {"agree": 5, "disagree": 0}, "on_each_pair's_order": {"agree": 10, "disagree": 0}, "mean_difference": 0.048, "mean_absolute_difference_as_percent_of_the_mean_size": 3.0, "mean_absolute_difference_in_changes_between_members_as_percent_of_their_mean_size": 7.5}, "RPBE against r²SCAN+rVV10": {"on_each_member's_sign": {"agree": 5, "disagree": 0}, "on_each_pair's_order": {"agree": 9, "disagree": 1}, "mean_difference": -0.128, "mean_absolute_difference_as_percent_of_the_mean_size": 6.9, "mean_absolute_difference_in_changes_between_members_as_percent_of_their_mean_size": 24.5}}}]}